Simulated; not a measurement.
{"material": "Pm-3m LaAlO₃(110) on P4₂/mnm MgF₂(110)", "family": "junctions of semiconductors and insulators", "design": {"substrate": "MgF2", "film": "LaAlO3 Pm-3m", "fit": 1}, "method": "One abrupt interface between two stoichiometric slabs in vacuum, at 0 K, with the film strained to the substrate. Indices are on the axes of each space group's standard setting. Each crystal was relaxed beforehand in r²SCAN+rVV10 in VASP. The learned potential PET-MAD ranked its faces and endings, and with D3 chose the arrangement, and but for magnetic metals and some other magnets set the film's thinning and inner displacements and each slab's far face, which DFT holds as they are. r²SCAN+rVV10 in our DFT code (PAW, 480 eV, dipole correction) relaxed up to 6 Å on each side of the interface, and the same atoms of each slab alone, for up to three pairs of endings. The values are those of the pair with the highest work of separation less the cost of its two cuts, which is the potential's less what the bare slabs gain in DFT. Band edges are those of the unstrained bulk crystals in HSE06, plus any spin–orbit shift from r²SCAN in VASP, lined up by the atoms' potentials in each slab's middle, and followed to the interface along any field there.", "check_against_measurements": {"summary": "The valence offsets were compared with published measurements on 103 pairs, whatever face was measured, and the conduction offsets on 40, many of them derived from measured gaps. They were 0.91 and 0.93 eV off (root mean square). Half of the valence offsets were within 0.38 eV, but 19 missed by over 1 eV, and the worst by 3.9 eV. Sorted afterwards, those with a face that is said to be made neutral by a partly filled plane, or with a warning of a field, did no better than predicting no change, and those with a gap of over 6 eV were about 1.2 eV off. The work and the dipole are unchecked. About a fifth of the library was added after this comparison: most of its magnets, ordered alloys and semimetals, every crystal of over 24 atoms, and those with Pr, Nd or a noble gas.", "properties": {"valence offset": {"bar": "missed, with a mean error in a change of 0.92 eV, against a bar of 0.35 and 1.76 for predicting no change", "least_change_taken_as_resolved": "0.95 eV"}, "conduction offset": {"bar": "missed, with a mean error in a change of 0.70 eV, against a bar of 0.35 and 1.42 for predicting no change", "least_change_taken_as_resolved": "0.95 eV"}}}, "warnings": ["Nothing tests how far the two crystals would react in time, or whether this interface could be grown. Other faces, endings or oxygen contents can give very different values."], "caution": "Some of these results are doubtful; see the notes after them.", "substrate": {"formula": "MgF2", "space_group": "P4_2/mnm", "lattice_lengths_A": [4.586, 4.586, 3.027], "face": "(110)", "cells_in_the_ending": 1, "outer_planes_before_relaxing": "F, Mg₂F₂ at 1.3 Å, F at 2.6 Å", "on_the_relaxed_bare_face": "each element's outermost atom lies at a depth of 0.0 Å for F and 1.1 Å for Mg", "hse06_gap_eV": 9.63, "r2scan_rvv10_gap_without_spin_orbit_coupling_eV": 8.14, "spin_orbit_coupling_included": false, "bare_ionisation_energy_eV": 11.37, "bare_electron_affinity_eV": 1.74}, "film": {"formula": "LaAlO3", "space_group": "Pm-3m", "lattice_lengths_A": [3.775, 3.775, 3.775], "face": "(110)", "cells_in_the_ending": 1, "outer_planes_before_relaxing": "O, LaAlO at 1.3 Å, O₂ at 2.7 Å (the cut goes through a plane of O₂, and leaves it partly filled, with O)", "on_the_relaxed_bare_face": "each element's outermost atom lies at a depth of 0.0 Å for O, 1.0 Å for La and 1.1 Å for Al", "note": "The lattice lengths are the unstrained crystal's, and the bare levels the strained film's.", "hse06_gap_eV": 4.87, "r2scan_rvv10_gap_without_spin_orbit_coupling_eV": 4.0, "spin_orbit_coupling_included": true, "bare_ionisation_energy_eV": 7.49, "bare_electron_affinity_eV": 2.62}, "fit": "3 cells of LaAlO₃(110) on 3 of MgF₂(110), with [1-11] along [1-10], in 58.9 Å² and 213 atoms; the film is strained by −0.8% and −1.8% in the plane and +0.8% along its normal", "values": {"valence_offset_eV": 3.04, "conduction_offset_eV": -1.72, "work_of_separation_J_per_m2": 1.26, "shortest_distance_across_A": 1.83, "interface_dipole_eV": -0.84, "alignment": "straddling (type I), with the lower conduction edge in LaAlO₃ and the higher valence edge in LaAlO₃"}, "standard_errors": {}, "definitions": {"valence_offset_eV": "The film's valence edge less the substrate's.", "conduction_offset_eV": "The film's conduction edge less the substrate's.", "work_of_separation_J_per_m2": "The energy to part the interface into two relaxed slabs, with the film still strained.", "shortest_distance_across_A": "The shortest distance between an atom of the substrate and one of the film.", "interface_dipole_eV": "How far joining raises the film's levels against the substrate's, from where a common vacuum level puts them."}, "search": ["the learned potential PET-MAD, with D3's dispersion, relaxed 32 placings, and has a work of separation of 1.38 J/m² for this one", "MgF₂ ends, before relaxing and in one cell of its face, in F, Mg₂F₂ at 1.3 Å, F at 2.6 Å", "LaAlO₃ ends, before relaxing and in one cell of its face, in O, LaAlO at 1.3 Å, O₂ at 2.7 Å (the cut goes through a plane of O₂, and leaves it partly filled, with O)"], "other_endings": [], "bonding": "shortest distance across 1.83 Å (Al–F, the film's atom first); contacts within 1.17 times their covalent radii and 0.7 Å of both atoms' shortest: Al–F 3.4 per nm² at 1.83–1.87 Å, O–Mg 6.8 per nm² at 2.01–2.22 Å, La–F 3.4 per nm² at 2.30–2.51 Å", "structure": {"cell_A": [[0.0, 6.486, 0.0], [-9.08, 0.0, 0.0], [0.0, 0.0, 51.2]], "symbols": "F Mg Mg F F F F Mg Mg F F F F Mg Mg F F F F Mg Mg F F F F Mg Mg F F F F Mg Mg F F F F Mg Mg F F F F Mg Mg F F F F Mg Mg F F F F Mg Mg F F F F Mg Mg F F F F Mg Mg F F F F Mg Mg F F F F Mg Mg F F F F Mg Mg F F F F Mg Mg F F F F Mg Mg F F F F Mg Mg F F F O La Al O O O La Al O O O La Al O O O La Al O O O La Al O O O La Al O O O La Al O O O La Al O O O La Al O O O La Al O O O La Al O O O La Al O O O La Al O O O La Al O O O La Al O O O La Al O O O La Al O O O La Al O O O La Al O O O La Al O O O La Al O O", "substrate_atoms": 108, "positions_from_the_learned_potential_A": [[-6.06, 0.01, 6.67], [-6.05, 3.24, 8.08], [-4.54, 0.0, 7.82], [-4.54, 2.02, 7.87], [-4.54, 4.47, 7.86], [-6.06, 6.48, 9.23], [-6.05, 3.25, 9.98], [-6.05, 0.0, 11.2], [-4.54, 3.24, 11.28], [-4.54, 5.2, 11.24], [-4.54, 1.29, 11.23], [-6.05, 3.24, 12.53], [-6.05, 0.0, 13.21], [-6.05, 3.24, 14.49], [-4.54, 0.0, 14.49], [-4.54, 1.96, 14.49], [-4.54, 4.52, 14.49], [-6.05, 0.0, 15.77], [-6.05, 3.24, 16.46], [-6.05, 0.0, 17.74], [-4.54, 3.24, 17.74], [-4.54, 5.21, 17.74], [-4.54, 1.28, 17.74], [-6.05, 3.24, 19.02], [-6.05, 0.0, 19.7], [-6.07, 3.24, 20.96], [-4.55, 6.48, 21.01], [-4.52, 1.97, 21.08], [-4.55, 4.51, 21.0], [-6.1, 6.47, 22.31], [-6.17, 3.28, 22.9], [-5.99, 0.15, 24.34], [-4.63, 3.2, 24.11], [-4.64, 5.18, 24.18], [-4.37, 1.24, 24.01], [-6.15, 3.45, 25.33], [-3.03, 0.01, 6.67], [-3.02, 3.24, 8.08], [-1.52, 0.0, 7.82], [-1.51, 2.02, 7.87], [-1.51, 4.47, 7.86], [-3.03, 6.48, 9.23], [-3.03, 3.25, 9.98], [-3.03, 0.0, 11.2], [-1.51, 3.24, 11.28], [-1.51, 5.2, 11.24], [-1.51, 1.29, 11.23], [-3.03, 3.24, 12.53], [-3.03, 0.0, 13.21], [-3.03, 3.24, 14.49], [-1.51, 0.0, 14.49], [-1.51, 1.96, 14.49], [-1.51, 4.52, 14.49], [-3.03, 0.0, 15.77], [-3.03, 3.24, 16.46], [-3.03, 0.0, 17.74], [-1.51, 3.24, 17.74], [-1.51, 5.21, 17.74], [-1.51, 1.28, 17.74], [-3.03, 3.24, 19.02], [-3.03, 0.0, 19.7], [-3.02, 3.27, 21.02], [-1.51, 6.48, 20.96], [-1.54, 1.96, 21.03], [-1.49, 4.51, 20.98], [-3.0, 6.33, 22.23], [-2.97, 3.42, 23.12], [-2.97, 6.17, 24.17], [-1.42, 3.22, 24.38], [-1.24, 5.19, 24.14], [-1.7, 1.31, 24.02], [-3.85, 2.87, 25.93], [-0.0, 0.01, 6.67], [-9.08, 3.24, 8.08], [-7.57, 0.0, 7.82], [-7.56, 2.02, 7.87], [-7.56, 4.47, 7.86], [-0.0, 6.48, 9.23], [-0.0, 3.25, 9.98], [-9.08, 0.0, 11.2], [-7.57, 3.24, 11.28], [-7.57, 5.2, 11.24], [-7.57, 1.29, 11.23], [0.0, 3.24, 12.53], [0.0, 0.0, 13.21], [0.0, 3.24, 14.49], [-7.57, 0.0, 14.49], [-7.57, 1.96, 14.49], [-7.57, 4.52, 14.49], [0.0, 0.0, 15.77], [0.0, 3.24, 16.46], [0.0, 0.0, 17.74], [-7.57, 3.24, 17.74], [-7.57, 5.21, 17.74], [-7.57, 1.28, 17.74], [0.0, 3.24, 19.02], [0.0, 0.0, 19.7], [-0.01, 3.23, 20.98], [-7.56, 6.48, 20.97], [-7.57, 1.96, 20.96], [-7.59, 4.52, 20.98], [-9.06, 0.04, 22.24], [-0.02, 3.23, 22.98], [-0.02, 0.23, 24.15], [-7.68, 3.38, 24.26], [-7.67, 5.39, 24.6], [-7.56, 1.39, 24.21], [-0.86, 0.6, 26.06], [-2.48, 5.26, 44.53], [-0.42, 4.95, 43.54], [-3.34, 4.04, 43.45], [-2.0, 2.7, 43.66], [-4.2, 2.8, 42.26], [-2.72, 4.92, 42.0], [-1.92, 2.82, 40.78], [-1.91, 6.08, 40.81], [-0.39, 5.01, 40.8], [-2.64, 5.03, 39.4], [-4.16, 2.86, 39.49], [-3.42, 0.67, 38.12], [-3.42, 3.91, 38.12], [-1.91, 2.83, 38.12], [-4.18, 2.83, 36.77], [-2.67, 4.99, 36.77], [-1.91, 2.83, 35.42], [-4.94, 1.75, 35.42], [-3.42, 0.67, 35.42], [-2.67, 4.99, 34.08], [-4.18, 2.83, 34.08], [-3.42, 0.67, 32.73], [-3.42, 3.91, 32.73], [-1.91, 2.83, 32.73], [-4.17, 2.85, 31.38], [-2.66, 5.01, 31.42], [-1.92, 2.83, 30.01], [-4.92, 1.75, 30.1], [-3.41, 0.68, 30.09], [-2.7, 4.98, 28.78], [-4.21, 2.77, 28.66], [-3.45, 0.66, 27.39], [-3.41, 4.0, 27.34], [-1.92, 2.84, 27.45], [-2.7, 5.27, 26.19], [-5.5, 0.93, 44.53], [-3.45, 0.62, 43.54], [-6.36, 6.2, 43.45], [-5.03, 4.86, 43.66], [-7.22, 4.96, 42.26], [-5.75, 0.59, 42.0], [-4.95, 4.98, 40.78], [-4.93, 1.75, 40.81], [-3.42, 0.68, 40.8], [-5.67, 0.71, 39.4], [-7.19, 5.02, 39.49], [-6.45, 2.83, 38.12], [-6.45, 6.08, 38.12], [-4.94, 4.99, 38.12], [-7.21, 4.99, 36.77], [-5.69, 0.67, 36.77], [-4.94, 4.99, 35.42], [-7.96, 3.91, 35.42], [-6.45, 2.83, 35.42], [-5.69, 0.67, 34.08], [-7.21, 4.99, 34.08], [-6.45, 2.83, 32.73], [-6.45, 6.08, 32.73], [-4.94, 4.99, 32.73], [-7.2, 5.02, 31.35], [-5.67, 0.71, 31.46], [-4.91, 4.97, 30.07], [-7.97, 3.92, 30.03], [-6.44, 2.85, 30.07], [-5.69, 0.61, 28.87], [-7.3, 4.96, 28.58], [-6.42, 2.72, 27.48], [-6.38, 6.14, 27.5], [-5.03, 4.88, 27.49], [-5.61, 0.65, 26.24], [-8.53, 3.09, 44.53], [-6.47, 2.79, 43.54], [-0.31, 1.87, 43.45], [-8.06, 0.54, 43.66], [-1.17, 0.64, 42.26], [-8.77, 2.75, 42.0], [-7.98, 0.66, 40.78], [-7.96, 3.92, 40.81], [-6.44, 2.84, 40.8], [-8.69, 2.87, 39.4], [-1.13, 0.7, 39.49], [-0.4, 4.99, 38.12], [-0.4, 1.75, 38.12], [-7.96, 0.67, 38.12], [-1.15, 0.67, 36.77], [-8.72, 2.83, 36.77], [-7.96, 0.67, 35.42], [-1.91, 6.08, 35.42], [-0.4, 4.99, 35.42], [-8.72, 2.83, 34.08], [-1.15, 0.67, 34.08], [-0.4, 4.99, 32.73], [-0.4, 1.75, 32.73], [-7.96, 0.67, 32.73], [-1.13, 0.67, 31.39], [-8.71, 2.84, 31.39], [-8.01, 0.68, 30.05], [-1.91, 6.08, 30.06], [-0.41, 4.99, 30.04], [-8.69, 2.83, 28.69], [-1.16, 0.66, 28.67], [-0.48, 4.99, 27.36], [-0.35, 1.84, 27.3], [-7.92, 0.69, 27.44], [-8.95, 3.1, 25.88]], "relaxed_positions_A": [[-6.06, 0.01, 6.67], [-6.05, 3.24, 8.08], [-4.54, 0.0, 7.82], [-4.54, 2.02, 7.87], [-4.54, 4.47, 7.86], [-6.06, 6.48, 9.23], [-6.05, 3.25, 9.98], [-6.05, 0.0, 11.2], [-4.54, 3.24, 11.28], [-4.54, 5.2, 11.24], [-4.54, 1.29, 11.23], [-6.05, 3.24, 12.53], [-6.05, 0.0, 13.21], [-6.05, 3.24, 14.49], [-4.54, 0.0, 14.49], [-4.54, 1.96, 14.49], [-4.54, 4.52, 14.49], [-6.05, 0.0, 15.77], [-6.05, 3.24, 16.46], [-6.05, 0.0, 17.74], [-4.54, 3.24, 17.74], [-4.54, 5.21, 17.74], [-4.54, 1.28, 17.74], [-6.05, 3.24, 19.02], [-6.05, 0.0, 19.7], [-6.07, 3.24, 20.96], [-4.55, 6.48, 21.03], [-4.52, 1.97, 21.07], [-4.55, 4.51, 20.99], [-6.1, 6.47, 22.31], [-6.17, 3.28, 22.9], [-5.99, 0.14, 24.35], [-4.63, 3.2, 24.12], [-4.64, 5.18, 24.17], [-4.37, 1.24, 24.0], [-6.14, 3.45, 25.33], [-3.03, 0.01, 6.67], [-3.02, 3.24, 8.08], [-1.52, 0.0, 7.82], [-1.51, 2.02, 7.87], [-1.51, 4.47, 7.86], [-3.03, 6.48, 9.23], [-3.03, 3.25, 9.98], [-3.03, 0.0, 11.2], [-1.51, 3.24, 11.28], [-1.51, 5.2, 11.24], [-1.51, 1.29, 11.23], [-3.03, 3.24, 12.53], [-3.03, 0.0, 13.21], [-3.03, 3.24, 14.49], [-1.51, 0.0, 14.49], [-1.51, 1.96, 14.49], [-1.51, 4.52, 14.49], [-3.03, 0.0, 15.77], [-3.03, 3.24, 16.46], [-3.03, 0.0, 17.74], [-1.51, 3.24, 17.74], [-1.51, 5.21, 17.74], [-1.51, 1.28, 17.74], [-3.03, 3.24, 19.02], [-3.03, 0.0, 19.7], [-3.02, 3.27, 21.04], [-1.51, 6.48, 20.97], [-1.54, 1.96, 21.02], [-1.49, 4.51, 20.97], [-3.0, 6.32, 22.24], [-2.97, 3.43, 23.12], [-2.97, 6.18, 24.19], [-1.43, 3.24, 24.41], [-1.23, 5.19, 24.13], [-1.7, 1.32, 24.02], [-3.82, 2.87, 25.92], [-0.0, 0.01, 6.67], [-9.08, 3.24, 8.08], [-7.57, 0.0, 7.82], [-7.56, 2.02, 7.87], [-7.56, 4.47, 7.86], [-0.0, 6.48, 9.23], [-0.0, 3.25, 9.98], [-9.08, 0.0, 11.2], [-7.57, 3.24, 11.28], [-7.57, 5.2, 11.24], [-7.57, 1.29, 11.23], [0.0, 3.24, 12.53], [0.0, 0.0, 13.21], [0.0, 3.24, 14.49], [-7.57, 0.0, 14.49], [-7.57, 1.96, 14.49], [-7.57, 4.52, 14.49], [0.0, 0.0, 15.77], [0.0, 3.24, 16.46], [0.0, 0.0, 17.74], [-7.57, 3.24, 17.74], [-7.57, 5.21, 17.74], [-7.57, 1.28, 17.74], [0.0, 3.24, 19.02], [0.0, 0.0, 19.7], [-0.01, 3.22, 20.99], [-7.56, 6.48, 20.97], [-7.57, 1.96, 20.95], [-7.59, 4.52, 20.97], [-9.06, 0.05, 22.24], [-0.03, 3.22, 22.99], [-0.02, 0.25, 24.16], [-7.68, 3.37, 24.26], [-7.67, 5.4, 24.59], [-7.55, 1.39, 24.19], [-0.88, 0.61, 26.07], [-2.48, 5.25, 44.57], [-0.42, 4.94, 43.59], [-3.34, 4.03, 43.49], [-2.0, 2.69, 43.7], [-4.2, 2.8, 42.31], [-2.72, 4.91, 42.04], [-1.92, 2.81, 40.82], [-1.91, 6.07, 40.85], [-0.39, 5.0, 40.85], [-2.64, 5.03, 39.45], [-4.16, 2.86, 39.54], [-3.42, 0.67, 38.16], [-3.42, 3.91, 38.16], [-1.91, 2.83, 38.16], [-4.18, 2.83, 36.81], [-2.67, 4.99, 36.81], [-1.91, 2.83, 35.47], [-4.94, 1.75, 35.47], [-3.42, 0.67, 35.47], [-2.67, 4.99, 34.12], [-4.18, 2.83, 34.12], [-3.42, 0.67, 32.78], [-3.42, 3.91, 32.78], [-1.91, 2.83, 32.78], [-4.16, 2.85, 31.41], [-2.66, 5.01, 31.45], [-1.92, 2.82, 30.04], [-4.93, 1.74, 30.12], [-3.41, 0.68, 30.11], [-2.71, 4.97, 28.8], [-4.21, 2.76, 28.66], [-3.44, 0.66, 27.4], [-3.41, 4.0, 27.35], [-1.91, 2.83, 27.47], [-2.69, 5.26, 26.19], [-5.5, 0.93, 44.57], [-3.45, 0.62, 43.59], [-6.36, 6.19, 43.49], [-5.03, 4.86, 43.7], [-7.22, 4.96, 42.31], [-5.75, 0.59, 42.04], [-4.95, 4.98, 40.82], [-4.93, 1.75, 40.85], [-3.42, 0.68, 40.85], [-5.67, 0.7, 39.45], [-7.19, 5.02, 39.54], [-6.45, 2.83, 38.16], [-6.45, 6.07, 38.16], [-4.94, 4.99, 38.16], [-7.21, 4.99, 36.81], [-5.69, 0.67, 36.81], [-4.94, 4.99, 35.47], [-7.96, 3.91, 35.47], [-6.45, 2.83, 35.47], [-5.69, 0.67, 34.12], [-7.21, 4.99, 34.12], [-6.45, 2.83, 32.78], [-6.45, 6.07, 32.78], [-4.94, 4.99, 32.78], [-7.2, 5.03, 31.38], [-5.67, 0.71, 31.49], [-4.92, 4.97, 30.1], [-7.97, 3.92, 30.06], [-6.44, 2.85, 30.09], [-5.7, 0.61, 28.89], [-7.3, 4.96, 28.59], [-6.43, 2.73, 27.49], [-6.37, 6.14, 27.52], [-5.04, 4.88, 27.51], [-5.6, 0.65, 26.25], [-8.53, 3.09, 44.57], [-6.47, 2.78, 43.59], [-0.31, 1.87, 43.49], [-8.06, 0.53, 43.7], [-1.17, 0.64, 42.31], [-8.77, 2.75, 42.04], [-7.98, 0.65, 40.82], [-7.96, 3.91, 40.85], [-6.44, 2.84, 40.85], [-8.69, 2.87, 39.45], [-1.13, 0.69, 39.54], [-0.4, 4.99, 38.16], [-0.4, 1.75, 38.16], [-7.96, 0.67, 38.16], [-1.15, 0.67, 36.81], [-8.72, 2.83, 36.81], [-7.96, 0.67, 35.47], [-1.91, 6.07, 35.47], [-0.4, 4.99, 35.47], [-8.72, 2.83, 34.12], [-1.15, 0.67, 34.12], [-0.4, 4.99, 32.78], [-0.4, 1.75, 32.78], [-7.96, 0.67, 32.78], [-1.13, 0.67, 31.42], [-8.71, 2.84, 31.42], [-8.0, 0.66, 30.08], [-1.91, 6.07, 30.09], [-0.41, 4.98, 30.06], [-8.69, 2.82, 28.71], [-1.16, 0.66, 28.69], [-0.48, 4.99, 27.38], [-0.35, 1.84, 27.32], [-7.93, 0.67, 27.44], [-8.93, 3.1, 25.9]], "largest_force_eV_per_A": 0.008}, "notes_on_the_results": {"warnings": ["LaAlO₃'s bare levels, and so the dipole, are those of its partly filled plane, and may be far from a real surface's. So may the line-up, where the crystals hardly bond.", "The joined cell has rearranged, moving an atom of F in MgF₂ by 2.8 Å, and another search could end elsewhere.", "The crystals have begun to react or mix, and the values include that. These atoms have lost at least half of their shortest bonds to their own crystal, and are bonded to the other: 2 F of MgF₂ (from Mg to Al)."]}, "run_times": ["structure search with the learned potential PET-MAD and D3 (213 atoms): 681 s on 16 vCPUs (AMD EPYC).", "r²SCAN+rVV10 potentials and edges of a bulk crystal in our DFT code, 2 runs (5 to 6 atoms): 3 to 4 s each on 16 vCPUs (AMD EPYC).", "HSE06 band edges of a bulk crystal in our DFT code, 2 runs (5 to 6 atoms): 5 s each on 16 vCPUs (AMD EPYC, Intel Xeon).", "r²SCAN+rVV10 relaxation of a slab in our DFT code, 3 runs (105 to 213 atoms): 117 to 549 s each on 16 vCPUs (AMD EPYC, Intel Xeon).", "r²SCAN+rVV10 single point of a slab in our DFT code, 3 runs (105 to 213 atoms): 55 to 256 s each on 16 vCPUs (AMD EPYC, Intel Xeon)."]}